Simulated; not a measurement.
{"series": "Thermal ALD from Rh(CH2CHCH2)3 and O2", "what_changes": "the film or its face", "about": "These values are gathered from the members' own records, and the series may have further members that aren't given here. A pair of members is compared in the methods that have both. The methods disagree on it if two put it in opposite orders, each by more than any stated margin, and it's otherwise too close to tell if one is within that margin. Signs are counted likewise. A percentage is null where the mean size is within the margin. Agreement between methods doesn't show that they're right.", "quantities": [{"quantity": "the lowest temperature at which the film grows, limited or not, in K", "methods_and_checks": ["Our own mean-field simulations of thermal ALD on one face of the film, every 25 °C from 50 to 650 °C, with rate constants from plane-wave DFT: rev-vdW-DF2's structures and vibrations, and each functional's single points. Doses are 10 Pa of the precursor for 2 s and 100 Pa of each co-reactant for 10 s. optB88-vdW is close kin to rev-vdW-DF2, and RPBE has no dispersion, which can give a molecule a false barrier to landing. The model has only the film's own surface and buries free carbon only where a quantity says so, so it can miss the decomposition that ends a real window. It assumes that by-products never return, so that an uphill cycle can run, that a dose of Si or B limits itself, and that just one layer of a compound film can react in a cycle, and mixes freely. It also assumes that H and a co-reactant's own species don't crowd the precursor's, though in DFT's layers they do. Many windows rest on that, so a note gives rev-vdW-DF2's value with shared crowding where it differs. Each cycle has its own list of steps, whose choice can change a carbon-bearing precursor's growth hundreds of times, and decide whether there is any. A full layer can jam, since a step's products need their whole size in it, which can give a false lack of growth. Growth can be very sensitive to those sizes: making one residue 7% smaller cut one cycle's a hundredfold, and giving fragments that differ only in H their own sizes, in place of one, moved some onsets by over 200 K, in several functionals alike. Growth counts as the film's where it's near its composition, the precursor doesn't go on depositing with its residues, and no one foreign solid stays favoured, with over one atom a nm² of its foreign elements on the face, through all the doses (in unlimited growth, the precursor's) of the last cycle, or of most of the last ones where they swing. One usually is after some dose, so a real film may be impure. Growth doesn't count as self-limited where a longer dose of the precursor, or of a co-reactant with Al or Zn, was found to raise the deposit steeply, to several layers. All four functionals put every checked deposition from a halide, a carbonyl or RuO4 too far uphill, by about half of its enthalpy's mean size, so a lack of growth, or etching, may be false even where they agree. This model missed our pass mark against published processes (70% of each outcome right, and temperatures within 50 K, better than guessing their median and 75% in order). So did an earlier version, whose cases guided its changes. It ran at its own doses, on flat faces, and is fitted to no case, but wasn't built blind to any. Growth counted, self-limited or not, at any temperature that the paper tried, unless one foreign solid stayed favoured. The figures are rev-vdW-DF2's. Its new cases are too few for a pass. Of 6 processes that grew the metal, it grew it in 3, but all of those are just old cases with one more dose. In 6 that grew an oxide or a nitride, it grew no metal, but nothing else either. For 7 precursors, its temperatures of decomposition were a mean 219 K from the published ones (42% of the absolute temperature; +162 K with its sign), or 120 K (23%; +40 K) if their carbon can become graphite, against 85 K for guessing their median. Many of the published ones are only upper bounds, and one is disputed. On the old cases, which are no test of the changes, it grew the metal in 19 of the 24 that did (RPBE in 4, and rev-vdW-DF2 in 2 if every adsorbate crowds every other), and wrongly in 3 of the 11 that didn't. It was off by 78 K (16%; +58 K) in 18 lowest reported temperatures of growth, against 47 K for guessing, and by 267 K (50%; +255 K) in 8 of decomposition, or 126 K (24%; +37 K) with graphite, against 86 K. Temperatures outside 50 to 650 °C count as those ends, and without graphite 9 of the 15 precursors didn't decompose below 650 °C. Most of the processes that grew the metal burn the ligands of Ru, Rh or Ir, and none confirms the model's growth from a chloride, or of a silicide or an aluminide. The model also missed our pass mark on published processes for Co, Cu, Ni, Pt, W and four nitrides, with no silicide or aluminide among them. They were listed beforehand, but the model was then changed after runs on closely related cycles, and a few weren't calculated. In rev-vdW-DF2 it grew the metal in 13 of 15 that did (7 if every adsorbate crowds every other, and 4 in RPBE), though two of those were only a Cu precursor's own decomposition. The count stayed at 13 until more of nitrogen's steps were added, which made it 14, but that came after these results had been seen, so the gain is no test. It grew the metal in just 2 of 12 more that had been set aside as poorer tests. It grew a conducting nitride in 2 of 10 that did, and only from 450 °C. Of 28 that gave an oxide, another nitride or nothing, it wrongly grew the conductor in 11 (4 with that crowding), and nothing in 14. With O₂ or O₃ as the only co-reactant, all 12 processes of Co, Cu, Ni and W really gave oxides, but it gave the metal in 7. It was off by a mean 122 K (23% of the absolute temperature; +89 K with its sign) in 11 lowest reported temperatures of growth, most of all on the nitrides, against 79 K for guessing their median. In 11 temperatures of decomposition, many only bounds and none on Cu or Ni, it was off by 264 K (51%; +264 K), or 135 K (26%; +84 K) with graphite, against 66 K. Those figures count as 650 °C the 2 that didn't grow below that, and the 7 that didn't decompose (1 with graphite)."], "members": [{"member": "Rh(100)", "note": "Perhaps lower in rev-vdW-DF2, r²SCAN+rVV10 and optB88-vdW. With shared crowding, 623 K. The cycles already deposit from 348 K in RPBE (solid C), and only the favouring of that solid keeps this from counting. How much of it would form wasn't calculated. At 225 °C rev-vdW-DF2 favours solid C after Rh(CH2CHCH2)3, by 0.74 eV an atom; and RhO2 after O2, by 0.50 eV an atom. The model keeps such atoms on top, for another dose to remove, so a real film may be less pure, or that solid. As the precursor lands, a ligand already lets go of much of its hold on the metal, so its binding includes that, and its first barriers aren't those of the whole molecule. Whether a search finds such a form is partly chance, and can make similar precursors' binding differ by over 2 eV. The precursor's carbon has no sink in the model's main runs, so any that stays shuts the face, and limits the growth by assumption. A lack of deposition by the precursor alone, or a window's upper end, is therefore no sign that it's stable. In the other limit, if its carbon can also become graphite with no barrier, which may be too easy, the precursor alone first goes on depositing at 200 °C in rev-vdW-DF2. Only bare C atoms and chains become graphite, so any other fragments can jam the face, and delay that by over 100 K. RhO2 leaves as fast as its vapour pressure in the model allows at 350 to 425 °C in RPBE. That rate is an upper bound, and the pressure can be several powers of ten off, so any etching, onset or end of growth there is unsure. Up to 400 °C the film is etched as RhO2 in only some functionals (400 °C in RPBE), so that may be their error. At 400 °C that gas's vapour pressure is about 1e-16 Pa in rev-vdW-DF2, 1e-21 Pa in r²SCAN+rVV10, 1e-17 Pa in optB88-vdW and 1e-4 Pa in RPBE. Near or below the simulated amounts of C* and O*, DFT's layers rebuild the face or react, so their saturation is unsure, and a real face may go on reacting.", "rev-vdW-DF2": 323.0, "r²SCAN+rVV10": 323.0, "optB88-vdW": 323.0, "RPBE": 373.0}, {"member": "Rh(111)", "note": "With shared crowding, 723 K. The cycles already deposit from 448 K in r²SCAN+rVV10 (solid C) and 448 K in RPBE (solid C), and only the favouring of that solid keeps this from counting. How much of it would form wasn't calculated. At 300 °C rev-vdW-DF2 favours solid C after Rh(CH2CHCH2)3, by 1.15 eV an atom; and RhO2 after O2, by 0.40 eV an atom. The model keeps such atoms on top, for another dose to remove, so a real film may be less pure, or that solid. As the precursor lands, a ligand already lets go of much of its hold on the metal, so its binding includes that, and its first barriers aren't those of the whole molecule. Whether a search finds such a form is partly chance, and can make similar precursors' binding differ by over 2 eV. The precursor's carbon has no sink in the model's main runs, so any that stays shuts the face, and limits the growth by assumption. A lack of deposition by the precursor alone, or a window's upper end, is therefore no sign that it's stable. In the other limit, if its carbon can also become graphite with no barrier, which may be too easy, the precursor alone first goes on depositing at 175 °C in rev-vdW-DF2. Only bare C atoms and chains become graphite, so any other fragments can jam the face, and delay that by over 100 K. RhO2 leaves as fast as its vapour pressure in the model allows at 350 to 400 °C in RPBE. That rate is an upper bound, and the pressure can be several powers of ten off, so any etching, onset or end of growth there is unsure. Up to 400 °C the film is etched as RhO2 in only some functionals (400 °C in RPBE), so that may be their error. At 400 °C that gas's vapour pressure is about 1e-16 Pa in rev-vdW-DF2, 1e-21 Pa in r²SCAN+rVV10, 1e-17 Pa in optB88-vdW and 1e-4 Pa in RPBE.", "rev-vdW-DF2": 448.0, "r²SCAN+rVV10": 498.0, "optB88-vdW": 473.0, "RPBE": 498.0}, {"member": "Rh(211)", "note": "With shared crowding, 648 K. The cycles already deposit from 498 K in rev-vdW-DF2 (solid RhO2), 498 K in r²SCAN+rVV10 (solid Rh2O3) and 523 K in optB88-vdW (solid RhO2), and only the favouring of that solid keeps this from counting. How much of it would form wasn't calculated. At 350 °C rev-vdW-DF2 favours solid C after Rh(CH2CHCH2)3, by 1.08 eV an atom; and RhO2 after O2, by 0.39 eV an atom. The model keeps such atoms on top, for another dose to remove, so a real film may be less pure, or that solid. In the model all sites are alike, and each fragment and top has the best place that was found, so on this face every site can act as the step's edge, and the terraces have no paths of their own. As the precursor lands, a ligand already lets go of much of its hold on the metal, so its binding includes that, and its first barriers aren't those of the whole molecule. Whether a search finds such a form is partly chance, and can make similar precursors' binding differ by over 2 eV. The precursor's carbon has no sink in the model's main runs, so any that stays shuts the face, and limits the growth by assumption. A lack of deposition by the precursor alone, or a window's upper end, is therefore no sign that it's stable. In the other limit, if its carbon can also become graphite with no barrier, which may be too easy, the precursor alone first goes on depositing at 225 °C in rev-vdW-DF2. Only bare C atoms and chains become graphite, so any other fragments can jam the face, and delay that by over 100 K. RhO2 leaves as fast as its vapour pressure in the model allows at 350 to 425 °C in RPBE. That rate is an upper bound, and the pressure can be several powers of ten off, so any etching, onset or end of growth there is unsure. In rev-vdW-DF2 at 50 to 75 and 325 to 650 °C the cycles leave over 1.5 units of adsorbed oxide on each nm². It's crowded by its footprint, a rough rule on which the growth can depend strongly. Near or below the simulated amounts of O*, DFT's layers rebuild the face or react, so their saturation is unsure, and a real face may go on reacting.", "rev-vdW-DF2": 548.0, "r²SCAN+rVV10": 523.0, "optB88-vdW": 573.0, "RPBE": 448.0}], "agreement": {"margin": 25.0, "all methods but RPBE": {"on_each_member's_sign": {"agree": 3, "disagree": 0}, "on_each_pair's_order": {"agree": 2, "disagree": 0, "too_close_to_tell": 1}}, "all methods": {"on_each_member's_sign": {"agree": 3, "disagree": 0}, "on_each_pair's_order": {"agree": 2, "disagree": 1}}, "r²SCAN+rVV10 against rev-vdW-DF2": {"on_each_member's_sign": {"agree": 3, "disagree": 0}, "on_each_pair's_order": {"agree": 2, "disagree": 0, "too_close_to_tell": 1}, "mean_difference": 8.33, "mean_absolute_difference_as_percent_of_the_mean_size": 5.7, "mean_absolute_difference_in_changes_between_members_as_percent_of_their_mean_size": 33.3}, "optB88-vdW against rev-vdW-DF2": {"on_each_member's_sign": {"agree": 3, "disagree": 0}, "on_each_pair's_order": {"agree": 3, "disagree": 0}, "mean_difference": 16.7, "mean_absolute_difference_as_percent_of_the_mean_size": 3.8, "mean_absolute_difference_in_changes_between_members_as_percent_of_their_mean_size": 11.1}, "RPBE against rev-vdW-DF2": {"on_each_member's_sign": {"agree": 3, "disagree": 0}, "on_each_pair's_order": {"agree": 2, "disagree": 1}, "mean_difference": 0.0, "mean_absolute_difference_as_percent_of_the_mean_size": 15.2, "mean_absolute_difference_in_changes_between_members_as_percent_of_their_mean_size": 66.7}}}, {"quantity": "the lowest temperature at which one dose of the precursor by itself leaves a C atom a nm² in broken ligands, in K", "methods_and_checks": ["Our own mean-field simulations of thermal ALD on one face of the film, every 25 °C from 50 to 650 °C, with rate constants from plane-wave DFT: rev-vdW-DF2's structures and vibrations, and each functional's single points. Doses are 10 Pa of the precursor for 2 s and 100 Pa of each co-reactant for 10 s. optB88-vdW is close kin to rev-vdW-DF2, and RPBE has no dispersion, which can give a molecule a false barrier to landing. The model has only the film's own surface and buries free carbon only where a quantity says so, so it can miss the decomposition that ends a real window. It assumes that by-products never return, so that an uphill cycle can run, that a dose of Si or B limits itself, and that just one layer of a compound film can react in a cycle, and mixes freely. It also assumes that H and a co-reactant's own species don't crowd the precursor's, though in DFT's layers they do. Many windows rest on that, so a note gives rev-vdW-DF2's value with shared crowding where it differs. Each cycle has its own list of steps, whose choice can change a carbon-bearing precursor's growth hundreds of times, and decide whether there is any. A full layer can jam, since a step's products need their whole size in it, which can give a false lack of growth. Growth can be very sensitive to those sizes: making one residue 7% smaller cut one cycle's a hundredfold, and giving fragments that differ only in H their own sizes, in place of one, moved some onsets by over 200 K, in several functionals alike. Growth counts as the film's where it's near its composition, the precursor doesn't go on depositing with its residues, and no one foreign solid stays favoured, with over one atom a nm² of its foreign elements on the face, through all the doses (in unlimited growth, the precursor's) of the last cycle, or of most of the last ones where they swing. One usually is after some dose, so a real film may be impure. Growth doesn't count as self-limited where a longer dose of the precursor, or of a co-reactant with Al or Zn, was found to raise the deposit steeply, to several layers. All four functionals put every checked deposition from a halide, a carbonyl or RuO4 too far uphill, by about half of its enthalpy's mean size, so a lack of growth, or etching, may be false even where they agree. This model missed our pass mark against published processes (70% of each outcome right, and temperatures within 50 K, better than guessing their median and 75% in order). So did an earlier version, whose cases guided its changes. It ran at its own doses, on flat faces, and is fitted to no case, but wasn't built blind to any. Growth counted, self-limited or not, at any temperature that the paper tried, unless one foreign solid stayed favoured. The figures are rev-vdW-DF2's. Its new cases are too few for a pass. Of 6 processes that grew the metal, it grew it in 3, but all of those are just old cases with one more dose. In 6 that grew an oxide or a nitride, it grew no metal, but nothing else either. For 7 precursors, its temperatures of decomposition were a mean 219 K from the published ones (42% of the absolute temperature; +162 K with its sign), or 120 K (23%; +40 K) if their carbon can become graphite, against 85 K for guessing their median. Many of the published ones are only upper bounds, and one is disputed. On the old cases, which are no test of the changes, it grew the metal in 19 of the 24 that did (RPBE in 4, and rev-vdW-DF2 in 2 if every adsorbate crowds every other), and wrongly in 3 of the 11 that didn't. It was off by 78 K (16%; +58 K) in 18 lowest reported temperatures of growth, against 47 K for guessing, and by 267 K (50%; +255 K) in 8 of decomposition, or 126 K (24%; +37 K) with graphite, against 86 K. Temperatures outside 50 to 650 °C count as those ends, and without graphite 9 of the 15 precursors didn't decompose below 650 °C. Most of the processes that grew the metal burn the ligands of Ru, Rh or Ir, and none confirms the model's growth from a chloride, or of a silicide or an aluminide. The model also missed our pass mark on published processes for Co, Cu, Ni, Pt, W and four nitrides, with no silicide or aluminide among them. They were listed beforehand, but the model was then changed after runs on closely related cycles, and a few weren't calculated. In rev-vdW-DF2 it grew the metal in 13 of 15 that did (7 if every adsorbate crowds every other, and 4 in RPBE), though two of those were only a Cu precursor's own decomposition. The count stayed at 13 until more of nitrogen's steps were added, which made it 14, but that came after these results had been seen, so the gain is no test. It grew the metal in just 2 of 12 more that had been set aside as poorer tests. It grew a conducting nitride in 2 of 10 that did, and only from 450 °C. Of 28 that gave an oxide, another nitride or nothing, it wrongly grew the conductor in 11 (4 with that crowding), and nothing in 14. With O₂ or O₃ as the only co-reactant, all 12 processes of Co, Cu, Ni and W really gave oxides, but it gave the metal in 7. It was off by a mean 122 K (23% of the absolute temperature; +89 K with its sign) in 11 lowest reported temperatures of growth, most of all on the nitrides, against 79 K for guessing their median. In 11 temperatures of decomposition, many only bounds and none on Cu or Ni, it was off by 264 K (51%; +264 K), or 135 K (26%; +84 K) with graphite, against 66 K. Those figures count as 650 °C the 2 that didn't grow below that, and the 7 that didn't decompose (1 with graphite)."], "members": [{"member": "Rh(100)", "note": "Perhaps lower in rev-vdW-DF2, r²SCAN+rVV10, optB88-vdW and RPBE. As the precursor lands, a ligand already lets go of much of its hold on the metal, so its binding includes that, and its first barriers aren't those of the whole molecule. Whether a search finds such a form is partly chance, and can make similar precursors' binding differ by over 2 eV. The precursor's carbon has no sink in the model's main runs, so any that stays shuts the face, and limits the growth by assumption. A lack of deposition by the precursor alone, or a window's upper end, is therefore no sign that it's stable. In the other limit, if its carbon can also become graphite with no barrier, which may be too easy, the precursor alone first goes on depositing at 200 °C in rev-vdW-DF2. Only bare C atoms and chains become graphite, so any other fragments can jam the face, and delay that by over 100 K. Near or below the simulated amounts of C*, DFT's layers rebuild the face or react, so their saturation is unsure, and a real face may go on reacting.", "rev-vdW-DF2": 323.0, "r²SCAN+rVV10": 323.0, "optB88-vdW": 323.0, "RPBE": 323.0}, {"member": "Rh(111)", "note": "Perhaps lower in rev-vdW-DF2, r²SCAN+rVV10, optB88-vdW and RPBE. As the precursor lands, a ligand already lets go of much of its hold on the metal, so its binding includes that, and its first barriers aren't those of the whole molecule. Whether a search finds such a form is partly chance, and can make similar precursors' binding differ by over 2 eV. The precursor's carbon has no sink in the model's main runs, so any that stays shuts the face, and limits the growth by assumption. A lack of deposition by the precursor alone, or a window's upper end, is therefore no sign that it's stable. In the other limit, if its carbon can also become graphite with no barrier, which may be too easy, the precursor alone first goes on depositing at 175 °C in rev-vdW-DF2. Only bare C atoms and chains become graphite, so any other fragments can jam the face, and delay that by over 100 K.", "rev-vdW-DF2": 323.0, "r²SCAN+rVV10": 323.0, "optB88-vdW": 323.0, "RPBE": 323.0}, {"member": "Rh(211)", "note": "Perhaps lower in rev-vdW-DF2, r²SCAN+rVV10, optB88-vdW and RPBE. In the model all sites are alike, and each fragment and top has the best place that was found, so on this face every site can act as the step's edge, and the terraces have no paths of their own. As the precursor lands, a ligand already lets go of much of its hold on the metal, so its binding includes that, and its first barriers aren't those of the whole molecule. Whether a search finds such a form is partly chance, and can make similar precursors' binding differ by over 2 eV. The precursor's carbon has no sink in the model's main runs, so any that stays shuts the face, and limits the growth by assumption. A lack of deposition by the precursor alone, or a window's upper end, is therefore no sign that it's stable. In the other limit, if its carbon can also become graphite with no barrier, which may be too easy, the precursor alone first goes on depositing at 225 °C in rev-vdW-DF2. Only bare C atoms and chains become graphite, so any other fragments can jam the face, and delay that by over 100 K.", "rev-vdW-DF2": 323.0, "r²SCAN+rVV10": 323.0, "optB88-vdW": 323.0, "RPBE": 323.0}], "agreement": {"margin": 25.0, "all methods but RPBE": {"on_each_member's_sign": {"agree": 3, "disagree": 0}, "on_each_pair's_order": {"agree": 0, "disagree": 0, "too_close_to_tell": 3}}, "all methods": {"on_each_member's_sign": {"agree": 3, "disagree": 0}, "on_each_pair's_order": {"agree": 0, "disagree": 0, "too_close_to_tell": 3}}, "r²SCAN+rVV10 against rev-vdW-DF2": {"on_each_member's_sign": {"agree": 3, "disagree": 0}, "on_each_pair's_order": {"agree": 0, "disagree": 0, "too_close_to_tell": 3}, "mean_difference": 0.0, "mean_absolute_difference_as_percent_of_the_mean_size": 0.0, "mean_absolute_difference_in_changes_between_members_as_percent_of_their_mean_size": null}, "optB88-vdW against rev-vdW-DF2": {"on_each_member's_sign": {"agree": 3, "disagree": 0}, "on_each_pair's_order": {"agree": 0, "disagree": 0, "too_close_to_tell": 3}, "mean_difference": 0.0, "mean_absolute_difference_as_percent_of_the_mean_size": 0.0, "mean_absolute_difference_in_changes_between_members_as_percent_of_their_mean_size": null}, "RPBE against rev-vdW-DF2": {"on_each_member's_sign": {"agree": 3, "disagree": 0}, "on_each_pair's_order": {"agree": 0, "disagree": 0, "too_close_to_tell": 3}, "mean_difference": 0.0, "mean_absolute_difference_as_percent_of_the_mean_size": 0.0, "mean_absolute_difference_in_changes_between_members_as_percent_of_their_mean_size": null}}}, {"quantity": "the lowest temperature at which the precursor by itself goes on depositing if its carbon can also become graphite with no barrier, in K", "methods_and_checks": ["Our own mean-field simulations of thermal ALD on one face of the film, every 25 °C from 50 to 650 °C, with rate constants from plane-wave DFT: rev-vdW-DF2's structures and vibrations, and each functional's single points. Doses are 10 Pa of the precursor for 2 s and 100 Pa of each co-reactant for 10 s. optB88-vdW is close kin to rev-vdW-DF2, and RPBE has no dispersion, which can give a molecule a false barrier to landing. The model has only the film's own surface and buries free carbon only where a quantity says so, so it can miss the decomposition that ends a real window. It assumes that by-products never return, so that an uphill cycle can run, that a dose of Si or B limits itself, and that just one layer of a compound film can react in a cycle, and mixes freely. It also assumes that H and a co-reactant's own species don't crowd the precursor's, though in DFT's layers they do. Many windows rest on that, so a note gives rev-vdW-DF2's value with shared crowding where it differs. Each cycle has its own list of steps, whose choice can change a carbon-bearing precursor's growth hundreds of times, and decide whether there is any. A full layer can jam, since a step's products need their whole size in it, which can give a false lack of growth. Growth can be very sensitive to those sizes: making one residue 7% smaller cut one cycle's a hundredfold, and giving fragments that differ only in H their own sizes, in place of one, moved some onsets by over 200 K, in several functionals alike. Growth counts as the film's where it's near its composition, the precursor doesn't go on depositing with its residues, and no one foreign solid stays favoured, with over one atom a nm² of its foreign elements on the face, through all the doses (in unlimited growth, the precursor's) of the last cycle, or of most of the last ones where they swing. One usually is after some dose, so a real film may be impure. Growth doesn't count as self-limited where a longer dose of the precursor, or of a co-reactant with Al or Zn, was found to raise the deposit steeply, to several layers. All four functionals put every checked deposition from a halide, a carbonyl or RuO4 too far uphill, by about half of its enthalpy's mean size, so a lack of growth, or etching, may be false even where they agree. This model missed our pass mark against published processes (70% of each outcome right, and temperatures within 50 K, better than guessing their median and 75% in order). So did an earlier version, whose cases guided its changes. It ran at its own doses, on flat faces, and is fitted to no case, but wasn't built blind to any. Growth counted, self-limited or not, at any temperature that the paper tried, unless one foreign solid stayed favoured. The figures are rev-vdW-DF2's. Its new cases are too few for a pass. Of 6 processes that grew the metal, it grew it in 3, but all of those are just old cases with one more dose. In 6 that grew an oxide or a nitride, it grew no metal, but nothing else either. For 7 precursors, its temperatures of decomposition were a mean 219 K from the published ones (42% of the absolute temperature; +162 K with its sign), or 120 K (23%; +40 K) if their carbon can become graphite, against 85 K for guessing their median. Many of the published ones are only upper bounds, and one is disputed. On the old cases, which are no test of the changes, it grew the metal in 19 of the 24 that did (RPBE in 4, and rev-vdW-DF2 in 2 if every adsorbate crowds every other), and wrongly in 3 of the 11 that didn't. It was off by 78 K (16%; +58 K) in 18 lowest reported temperatures of growth, against 47 K for guessing, and by 267 K (50%; +255 K) in 8 of decomposition, or 126 K (24%; +37 K) with graphite, against 86 K. Temperatures outside 50 to 650 °C count as those ends, and without graphite 9 of the 15 precursors didn't decompose below 650 °C. Most of the processes that grew the metal burn the ligands of Ru, Rh or Ir, and none confirms the model's growth from a chloride, or of a silicide or an aluminide. The model also missed our pass mark on published processes for Co, Cu, Ni, Pt, W and four nitrides, with no silicide or aluminide among them. They were listed beforehand, but the model was then changed after runs on closely related cycles, and a few weren't calculated. In rev-vdW-DF2 it grew the metal in 13 of 15 that did (7 if every adsorbate crowds every other, and 4 in RPBE), though two of those were only a Cu precursor's own decomposition. The count stayed at 13 until more of nitrogen's steps were added, which made it 14, but that came after these results had been seen, so the gain is no test. It grew the metal in just 2 of 12 more that had been set aside as poorer tests. It grew a conducting nitride in 2 of 10 that did, and only from 450 °C. Of 28 that gave an oxide, another nitride or nothing, it wrongly grew the conductor in 11 (4 with that crowding), and nothing in 14. With O₂ or O₃ as the only co-reactant, all 12 processes of Co, Cu, Ni and W really gave oxides, but it gave the metal in 7. It was off by a mean 122 K (23% of the absolute temperature; +89 K with its sign) in 11 lowest reported temperatures of growth, most of all on the nitrides, against 79 K for guessing their median. In 11 temperatures of decomposition, many only bounds and none on Cu or Ni, it was off by 264 K (51%; +264 K), or 135 K (26%; +84 K) with graphite, against 66 K. Those figures count as 650 °C the 2 that didn't grow below that, and the 7 that didn't decompose (1 with graphite)."], "members": [{"member": "Rh(100)", "note": "With shared crowding, 498 K. As the precursor lands, a ligand already lets go of much of its hold on the metal, so its binding includes that, and its first barriers aren't those of the whole molecule. Whether a search finds such a form is partly chance, and can make similar precursors' binding differ by over 2 eV. The precursor's carbon has no sink in the model's main runs, so any that stays shuts the face, and limits the growth by assumption. A lack of deposition by the precursor alone, or a window's upper end, is therefore no sign that it's stable. In the other limit, if its carbon can also become graphite with no barrier, which may be too easy, the precursor alone first goes on depositing at 200 °C in rev-vdW-DF2. Only bare C atoms and chains become graphite, so any other fragments can jam the face, and delay that by over 100 K. Near or below the simulated amounts of C*, DFT's layers rebuild the face or react, so their saturation is unsure, and a real face may go on reacting.", "rev-vdW-DF2": 473.0, "r²SCAN+rVV10": 473.0, "optB88-vdW": 473.0, "RPBE": 473.0}, {"member": "Rh(111)", "note": "As the precursor lands, a ligand already lets go of much of its hold on the metal, so its binding includes that, and its first barriers aren't those of the whole molecule. Whether a search finds such a form is partly chance, and can make similar precursors' binding differ by over 2 eV. The precursor's carbon has no sink in the model's main runs, so any that stays shuts the face, and limits the growth by assumption. A lack of deposition by the precursor alone, or a window's upper end, is therefore no sign that it's stable. In the other limit, if its carbon can also become graphite with no barrier, which may be too easy, the precursor alone first goes on depositing at 175 °C in rev-vdW-DF2. Only bare C atoms and chains become graphite, so any other fragments can jam the face, and delay that by over 100 K.", "rev-vdW-DF2": 448.0, "r²SCAN+rVV10": 473.0, "optB88-vdW": 448.0, "RPBE": 423.0}, {"member": "Rh(211)", "note": "In the model all sites are alike, and each fragment and top has the best place that was found, so on this face every site can act as the step's edge, and the terraces have no paths of their own. As the precursor lands, a ligand already lets go of much of its hold on the metal, so its binding includes that, and its first barriers aren't those of the whole molecule. Whether a search finds such a form is partly chance, and can make similar precursors' binding differ by over 2 eV. The precursor's carbon has no sink in the model's main runs, so any that stays shuts the face, and limits the growth by assumption. A lack of deposition by the precursor alone, or a window's upper end, is therefore no sign that it's stable. In the other limit, if its carbon can also become graphite with no barrier, which may be too easy, the precursor alone first goes on depositing at 225 °C in rev-vdW-DF2. Only bare C atoms and chains become graphite, so any other fragments can jam the face, and delay that by over 100 K.", "rev-vdW-DF2": 498.0, "r²SCAN+rVV10": 498.0, "optB88-vdW": 523.0, "RPBE": 473.0}], "agreement": {"margin": 25.0, "all methods but RPBE": {"on_each_member's_sign": {"agree": 3, "disagree": 0}, "on_each_pair's_order": {"agree": 0, "disagree": 0, "too_close_to_tell": 3}}, "all methods": {"on_each_member's_sign": {"agree": 3, "disagree": 0}, "on_each_pair's_order": {"agree": 0, "disagree": 0, "too_close_to_tell": 3}}, "r²SCAN+rVV10 against rev-vdW-DF2": {"on_each_member's_sign": {"agree": 3, "disagree": 0}, "on_each_pair's_order": {"agree": 0, "disagree": 0, "too_close_to_tell": 3}, "mean_difference": 8.33, "mean_absolute_difference_as_percent_of_the_mean_size": 1.8, "mean_absolute_difference_in_changes_between_members_as_percent_of_their_mean_size": 50.0}, "optB88-vdW against rev-vdW-DF2": {"on_each_member's_sign": {"agree": 3, "disagree": 0}, "on_each_pair's_order": {"agree": 1, "disagree": 0, "too_close_to_tell": 2}, "mean_difference": 8.33, "mean_absolute_difference_as_percent_of_the_mean_size": 1.8, "mean_absolute_difference_in_changes_between_members_as_percent_of_their_mean_size": 50.0}, "RPBE against rev-vdW-DF2": {"on_each_member's_sign": {"agree": 3, "disagree": 0}, "on_each_pair's_order": {"agree": 1, "disagree": 0, "too_close_to_tell": 2}, "mean_difference": -16.7, "mean_absolute_difference_as_percent_of_the_mean_size": 3.5, "mean_absolute_difference_in_changes_between_members_as_percent_of_their_mean_size": 50.0}}}, {"quantity": "the width of the film's window of self-limited growth up to 400 °C, in K (25 for each temperature in it)", "methods_and_checks": ["Our own mean-field simulations of thermal ALD on one face of the film, every 25 °C from 50 to 650 °C, with rate constants from plane-wave DFT: rev-vdW-DF2's structures and vibrations, and each functional's single points. Doses are 10 Pa of the precursor for 2 s and 100 Pa of each co-reactant for 10 s. optB88-vdW is close kin to rev-vdW-DF2, and RPBE has no dispersion, which can give a molecule a false barrier to landing. The model has only the film's own surface and buries free carbon only where a quantity says so, so it can miss the decomposition that ends a real window. It assumes that by-products never return, so that an uphill cycle can run, that a dose of Si or B limits itself, and that just one layer of a compound film can react in a cycle, and mixes freely. It also assumes that H and a co-reactant's own species don't crowd the precursor's, though in DFT's layers they do. Many windows rest on that, so a note gives rev-vdW-DF2's value with shared crowding where it differs. Each cycle has its own list of steps, whose choice can change a carbon-bearing precursor's growth hundreds of times, and decide whether there is any. A full layer can jam, since a step's products need their whole size in it, which can give a false lack of growth. Growth can be very sensitive to those sizes: making one residue 7% smaller cut one cycle's a hundredfold, and giving fragments that differ only in H their own sizes, in place of one, moved some onsets by over 200 K, in several functionals alike. Growth counts as the film's where it's near its composition, the precursor doesn't go on depositing with its residues, and no one foreign solid stays favoured, with over one atom a nm² of its foreign elements on the face, through all the doses (in unlimited growth, the precursor's) of the last cycle, or of most of the last ones where they swing. One usually is after some dose, so a real film may be impure. Growth doesn't count as self-limited where a longer dose of the precursor, or of a co-reactant with Al or Zn, was found to raise the deposit steeply, to several layers. All four functionals put every checked deposition from a halide, a carbonyl or RuO4 too far uphill, by about half of its enthalpy's mean size, so a lack of growth, or etching, may be false even where they agree. This model missed our pass mark against published processes (70% of each outcome right, and temperatures within 50 K, better than guessing their median and 75% in order). So did an earlier version, whose cases guided its changes. It ran at its own doses, on flat faces, and is fitted to no case, but wasn't built blind to any. Growth counted, self-limited or not, at any temperature that the paper tried, unless one foreign solid stayed favoured. The figures are rev-vdW-DF2's. Its new cases are too few for a pass. Of 6 processes that grew the metal, it grew it in 3, but all of those are just old cases with one more dose. In 6 that grew an oxide or a nitride, it grew no metal, but nothing else either. For 7 precursors, its temperatures of decomposition were a mean 219 K from the published ones (42% of the absolute temperature; +162 K with its sign), or 120 K (23%; +40 K) if their carbon can become graphite, against 85 K for guessing their median. Many of the published ones are only upper bounds, and one is disputed. On the old cases, which are no test of the changes, it grew the metal in 19 of the 24 that did (RPBE in 4, and rev-vdW-DF2 in 2 if every adsorbate crowds every other), and wrongly in 3 of the 11 that didn't. It was off by 78 K (16%; +58 K) in 18 lowest reported temperatures of growth, against 47 K for guessing, and by 267 K (50%; +255 K) in 8 of decomposition, or 126 K (24%; +37 K) with graphite, against 86 K. Temperatures outside 50 to 650 °C count as those ends, and without graphite 9 of the 15 precursors didn't decompose below 650 °C. Most of the processes that grew the metal burn the ligands of Ru, Rh or Ir, and none confirms the model's growth from a chloride, or of a silicide or an aluminide. The model also missed our pass mark on published processes for Co, Cu, Ni, Pt, W and four nitrides, with no silicide or aluminide among them. They were listed beforehand, but the model was then changed after runs on closely related cycles, and a few weren't calculated. In rev-vdW-DF2 it grew the metal in 13 of 15 that did (7 if every adsorbate crowds every other, and 4 in RPBE), though two of those were only a Cu precursor's own decomposition. The count stayed at 13 until more of nitrogen's steps were added, which made it 14, but that came after these results had been seen, so the gain is no test. It grew the metal in just 2 of 12 more that had been set aside as poorer tests. It grew a conducting nitride in 2 of 10 that did, and only from 450 °C. Of 28 that gave an oxide, another nitride or nothing, it wrongly grew the conductor in 11 (4 with that crowding), and nothing in 14. With O₂ or O₃ as the only co-reactant, all 12 processes of Co, Cu, Ni and W really gave oxides, but it gave the metal in 7. It was off by a mean 122 K (23% of the absolute temperature; +89 K with its sign) in 11 lowest reported temperatures of growth, most of all on the nitrides, against 79 K for guessing their median. In 11 temperatures of decomposition, many only bounds and none on Cu or Ni, it was off by 264 K (51%; +264 K), or 135 K (26%; +84 K) with graphite, against 66 K. Those figures count as 650 °C the 2 that didn't grow below that, and the 7 that didn't decompose (1 with graphite)."], "members": [{"member": "Rh(100)", "note": "With shared crowding, 75 K. The precursor's own deposition leaves 150 K of rev-vdW-DF2's window if its carbon can also become graphite with no barrier. At 225 °C rev-vdW-DF2 favours solid C after Rh(CH2CHCH2)3, by 0.74 eV an atom; and RhO2 after O2, by 0.50 eV an atom. The model keeps such atoms on top, for another dose to remove, so a real film may be less pure, or that solid. As the precursor lands, a ligand already lets go of much of its hold on the metal, so its binding includes that, and its first barriers aren't those of the whole molecule. Whether a search finds such a form is partly chance, and can make similar precursors' binding differ by over 2 eV. The precursor's carbon has no sink in the model's main runs, so any that stays shuts the face, and limits the growth by assumption. A lack of deposition by the precursor alone, or a window's upper end, is therefore no sign that it's stable. In the other limit, if its carbon can also become graphite with no barrier, which may be too easy, the precursor alone first goes on depositing at 200 °C in rev-vdW-DF2. Only bare C atoms and chains become graphite, so any other fragments can jam the face, and delay that by over 100 K. RhO2 leaves as fast as its vapour pressure in the model allows at 350 to 425 °C in RPBE. That rate is an upper bound, and the pressure can be several powers of ten off, so any etching, onset or end of growth there is unsure. Up to 400 °C the film is etched as RhO2 in only some functionals (400 °C in RPBE), so that may be their error. At 400 °C that gas's vapour pressure is about 1e-16 Pa in rev-vdW-DF2, 1e-21 Pa in r²SCAN+rVV10, 1e-17 Pa in optB88-vdW and 1e-4 Pa in RPBE. Near or below the simulated amounts of C* and O*, DFT's layers rebuild the face or react, so their saturation is unsure, and a real face may go on reacting.", "rev-vdW-DF2": 375.0, "r²SCAN+rVV10": 375.0, "optB88-vdW": 375.0, "RPBE": 300.0}, {"member": "Rh(111)", "note": "With shared crowding, 0 K. The precursor's own deposition leaves 0 K of rev-vdW-DF2's window if its carbon can also become graphite with no barrier. At 300 °C rev-vdW-DF2 favours solid C after Rh(CH2CHCH2)3, by 1.15 eV an atom; and RhO2 after O2, by 0.40 eV an atom. The model keeps such atoms on top, for another dose to remove, so a real film may be less pure, or that solid. As the precursor lands, a ligand already lets go of much of its hold on the metal, so its binding includes that, and its first barriers aren't those of the whole molecule. Whether a search finds such a form is partly chance, and can make similar precursors' binding differ by over 2 eV. The precursor's carbon has no sink in the model's main runs, so any that stays shuts the face, and limits the growth by assumption. A lack of deposition by the precursor alone, or a window's upper end, is therefore no sign that it's stable. In the other limit, if its carbon can also become graphite with no barrier, which may be too easy, the precursor alone first goes on depositing at 175 °C in rev-vdW-DF2. Only bare C atoms and chains become graphite, so any other fragments can jam the face, and delay that by over 100 K. RhO2 leaves as fast as its vapour pressure in the model allows at 350 to 400 °C in RPBE. That rate is an upper bound, and the pressure can be several powers of ten off, so any etching, onset or end of growth there is unsure. Up to 400 °C the film is etched as RhO2 in only some functionals (400 °C in RPBE), so that may be their error. At 400 °C that gas's vapour pressure is about 1e-16 Pa in rev-vdW-DF2, 1e-21 Pa in r²SCAN+rVV10, 1e-17 Pa in optB88-vdW and 1e-4 Pa in RPBE.", "rev-vdW-DF2": 250.0, "r²SCAN+rVV10": 200.0, "optB88-vdW": 125.0, "RPBE": 175.0}, {"member": "Rh(211)", "note": "With shared crowding, 50 K. The precursor's own deposition leaves 0 K of rev-vdW-DF2's window if its carbon can also become graphite with no barrier. At 350 °C rev-vdW-DF2 favours solid C after Rh(CH2CHCH2)3, by 1.08 eV an atom; and RhO2 after O2, by 0.39 eV an atom. The model keeps such atoms on top, for another dose to remove, so a real film may be less pure, or that solid. In the model all sites are alike, and each fragment and top has the best place that was found, so on this face every site can act as the step's edge, and the terraces have no paths of their own. As the precursor lands, a ligand already lets go of much of its hold on the metal, so its binding includes that, and its first barriers aren't those of the whole molecule. Whether a search finds such a form is partly chance, and can make similar precursors' binding differ by over 2 eV. The precursor's carbon has no sink in the model's main runs, so any that stays shuts the face, and limits the growth by assumption. A lack of deposition by the precursor alone, or a window's upper end, is therefore no sign that it's stable. In the other limit, if its carbon can also become graphite with no barrier, which may be too easy, the precursor alone first goes on depositing at 225 °C in rev-vdW-DF2. Only bare C atoms and chains become graphite, so any other fragments can jam the face, and delay that by over 100 K. RhO2 leaves as fast as its vapour pressure in the model allows at 350 to 425 °C in RPBE. That rate is an upper bound, and the pressure can be several powers of ten off, so any etching, onset or end of growth there is unsure. In rev-vdW-DF2 at 50 to 75 and 325 to 650 °C the cycles leave over 1.5 units of adsorbed oxide on each nm². It's crowded by its footprint, a rough rule on which the growth can depend strongly. Near or below the simulated amounts of O*, DFT's layers rebuild the face or react, so their saturation is unsure, and a real face may go on reacting.", "rev-vdW-DF2": 150.0, "r²SCAN+rVV10": 175.0, "optB88-vdW": 125.0, "RPBE": 225.0}], "agreement": {"margin": 25.0, "all methods but RPBE": {"on_each_member's_sign": {"agree": 3, "disagree": 0}, "on_each_pair's_order": {"agree": 2, "disagree": 0, "too_close_to_tell": 1}}, "all methods": {"on_each_member's_sign": {"agree": 3, "disagree": 0}, "on_each_pair's_order": {"agree": 2, "disagree": 1}}, "r²SCAN+rVV10 against rev-vdW-DF2": {"on_each_member's_sign": {"agree": 3, "disagree": 0}, "on_each_pair's_order": {"agree": 2, "disagree": 0, "too_close_to_tell": 1}, "mean_difference": -8.33, "mean_absolute_difference_as_percent_of_the_mean_size": 9.7, "mean_absolute_difference_in_changes_between_members_as_percent_of_their_mean_size": 33.3}, "optB88-vdW against rev-vdW-DF2": {"on_each_member's_sign": {"agree": 3, "disagree": 0}, "on_each_pair's_order": {"agree": 2, "disagree": 0, "too_close_to_tell": 1}, "mean_difference": -50.0, "mean_absolute_difference_as_percent_of_the_mean_size": 19.4, "mean_absolute_difference_in_changes_between_members_as_percent_of_their_mean_size": 55.6}, "RPBE against rev-vdW-DF2": {"on_each_member's_sign": {"agree": 3, "disagree": 0}, "on_each_pair's_order": {"agree": 2, "disagree": 1}, "mean_difference": -25.0, "mean_absolute_difference_as_percent_of_the_mean_size": 29.0, "mean_absolute_difference_in_changes_between_members_as_percent_of_their_mean_size": 66.7}}}]}